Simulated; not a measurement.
{"material": "Cmcm Pd₃S(001) on Ima2 Ca₂Ga₂O₅(010)", "family": "metals on semiconductors and insulators", "design": {"substrate": "Ca2Ga2O5", "film": "Pd3S", "fit": 1}, "method": "One abrupt interface between two stoichiometric slabs in vacuum, at 0 K, with the film strained to the substrate. Indices are on the axes of each space group's standard setting. Each crystal was relaxed beforehand in r²SCAN+rVV10 in VASP. The learned potential PET-MAD ranked its faces and endings, and with D3 chose the arrangement, and but for magnetic metals and some other magnets set the film's thinning and inner displacements and each slab's far face, which DFT holds as they are. r²SCAN+rVV10 in our DFT code (PAW, 480 eV, dipole correction) relaxed up to 6 Å on each side of the interface, and the same atoms of each slab alone, for up to three pairs of endings. The values are those of the pair with the highest work of separation less the cost of its two cuts, which is the potential's less what the bare slabs gain in DFT. That pair's bare film is then compared, by its shape, with a table, made once beforehand, of the substrates that this library's calculations relaxed for the same cut of its face. Here the most like of them lies clearly above the lowest in a cell that tiles this one, of those with no more paired anions. So the film is also started from that lowest slab, strained to fit, and relaxed and run in the same way as the search's. It ends 0.20 J/m² lower, so the work of separation, the film's bare levels and the dipole are that film's. Band edges are those of the unstrained bulk crystals in HSE06, plus any spin–orbit shift, lined up by the atoms' potentials in each slab's middle, and followed to the interface along any field there. The spin–orbit shifts of Ca₂Ga₂O₅ are from r²SCAN in VASP.", "check_against_measurements": {"summary": "The barriers were compared with published measurements on 249 pairs, whatever face was measured and with a pair's two barriers related by its measured gap, and were 0.45 eV off for electrons and 0.53 for holes (root mean square), with the largest misses on wide gaps. Their differences between two substrates under one metal beat predicting none, though for electrons only narrowly without the gaps of over 5 eV, but those between two metals on one substrate didn't: they were 0.44 eV off against 0.38, though 70% of those measured at 0.2 eV or more had the right sign. The works were compared with those of 62 pairs, mostly from liquid drops on ceramics or glass and then raised by 28% (the median by which the solid metals' calculated surface energies exceed their liquids' measured surface tensions), and were 0.76 J/m² too high on average, most of all on nitrides, SiC and diamond, and their differences were worse than predicting none (1.04 against 0.54 J/m²). The dipole is unchecked. Where two metals' barriers were calculated to differ by 0.65 eV or more, the measured difference was typically a third of that, so a ranking of metals is the calculation's, and may not hold in real contacts. The 25 electron barriers that were calculated at 0.6 eV or less, with 1.5 eV or more for holes, were 0.5 eV too low on average. About a fifth of the library was added after this comparison: most of its magnets, ordered alloys and semimetals, every crystal of over 24 atoms, and those with Pr, Nd or a noble gas. Eleven electron barriers with those metals, seven of them Cr's, were then 0.77 eV off, or 0.43 without Cr on BN, which was 2.2 eV too low. Three more were stopped unfinished.", "properties": {"electron barrier": {"bar": "missed, with an error in a change of substrate of 0.63 eV, against a bar of 0.40 and 1.31 for predicting no change", "least_change_taken_as_resolved": "0.65 eV"}, "hole barrier": {"bar": "missed, with an error in a change of substrate of 0.80 eV, against a bar of 0.40 and 1.71 for predicting no change", "least_change_taken_as_resolved": "0.8 eV"}}, "failed": {"a barrier's change between two metals on one substrate": "an error of 0.44 eV, against a bar of 0.40 and 0.38 for predicting no change", "work of separation": "an error in a change of 1.04 J/m², against a bar of 0.45 and 0.54 for predicting no change"}}, "known_limit": "Against measurements of liquid metals on crystals with a gap, this method's works of separation did worse than predicting no change. They are those of ideal, clean faces, and can be many times the measured ones, above all on diamond, SiC and nitrides. Our DFT code often warns that a k-mesh, which is shifted off Γ, lacks the crystal's symmetry. For 107 bulk crystals with that warning, the HSE06 gaps were within 0.1 eV of VASP's. Its effect on the slabs is untested.", "warnings": ["Nothing tests how far the two crystals would react in time, or whether this interface could be grown. Other faces, endings or oxygen contents can give very different values."], "caution": "Some of these results are doubtful; see the notes after them.", "substrate": {"formula": "Ca2Ga2O5", "space_group": "Ima2", "lattice_lengths_A": [14.574, 5.57, 5.346], "face": "(010)", "cells_in_the_ending": 1, "outer_planes_before_relaxing": "O₂, GaO₃ at 1.0 Å, Ca₄Ga₂ at 1.4 Å, GaO₃ at 1.9 Å (the cut goes through a plane of O₄, and leaves it partly filled, with O₂)", "on_the_relaxed_bare_face": "each element's outermost atom lies at a depth of 0.0 Å for O, 0.8 Å for Ca and 0.9 Å for Ga", "hse06_gap_eV": 4.0, "r2scan_rvv10_gap_without_spin_orbit_coupling_eV": 2.94, "spin_orbit_coupling_included": true, "bare_ionisation_energy_eV": 7.28, "bare_electron_affinity_eV": 3.27}, "film": {"formula": "Pd3S", "space_group": "Cmcm", "lattice_lengths_A": [7.367, 5.358, 6.299], "face": "(001)", "cells_in_the_ending": 1, "outer_planes_before_relaxing": "Pd, Pd₂S at 1.6 Å", "on_the_relaxed_bare_face": "each element's outermost atom lies at a depth of 0.0 Å for S and 0.3 Å for Pd", "note": "The lattice lengths are the unstrained crystal's, and the bare levels the strained film's.", "bare_work_function_eV": 5.18}, "fit": "4 cells of Pd₃S(001) on 1 of Ca₂Ga₂O₅(010), with [010] along [001], in 77.9 Å² and 190 atoms; the film is strained by −0.2% and −1.1% in the plane and +1.0% along its normal", "values": {"electron_barrier_eV": 1.65, "hole_barrier_eV": 2.35, "work_of_separation_J_per_m2": 1.19, "shortest_distance_across_A": 2.1, "interface_dipole_eV": 0.25}, "standard_errors": {"electron_barrier_eV": 0.05, "hole_barrier_eV": 0.05, "work_of_separation_J_per_m2": 0.01, "shortest_distance_across_A": 0.03, "interface_dipole_eV": 0.1}, "definitions": {"electron_barrier_eV": "The substrate's conduction edge less the Fermi level.", "hole_barrier_eV": "The Fermi level less the substrate's valence edge.", "work_of_separation_J_per_m2": "The energy to part the interface into two relaxed slabs, with the film still strained.", "shortest_distance_across_A": "The shortest distance between an atom of the substrate and one of the film.", "interface_dipole_eV": "How far joining raises the film's levels against the substrate's, from where a common vacuum level puts them.", "standard_errors": "Rough allowances for tied endings or joined cells, a field in a slab, charge in r²SCAN's bands or a semimetal's gap on the k-mesh. They aren't statistical, and leave out the method's own error."}, "search": ["the learned potential PET-MAD, with D3's dispersion, relaxed 112 placings of 6 pairs of endings, and has a work of separation of 1.46 J/m² for this one, against its own bare slabs", "Ca₂Ga₂O₅ ends, before relaxing and in one cell of its face, in O₂, GaO₃ at 1.0 Å, Ca₄Ga₂ at 1.4 Å, GaO₃ at 1.9 Å (the cut goes through a plane of O₄, and leaves it partly filled, with O₂)", "Pd₃S ends, before relaxing and in one cell of its face, in Pd, Pd₂S at 1.6 Å"], "other_endings": ["with Ca₂Ga₂O₅ ending in O₂, GaO₃ at 0.9 Å, Ca₄Ga₂ at 1.4 Å, GaO₃ at 1.8 Å (the cut goes through a plane of O₄, and leaves it partly filled, with O₂), the search's own cells rank 0.01 J/m² behind in the same DFT, and that pair was taken no further", "with Ca₂Ga₂O₅ ending in another arrangement of the same planes, the search's own cells rank 0.04 J/m² behind in the same DFT, and that pair was taken no further", "another pair of endings ties with the first, in this ranking or in the potential's alone, so its values could have come first"], "bonding": "shortest distance across 2.10 Å (Pd–O, the film's atom first); contacts within 1.17 times their covalent radii and 0.7 Å of both atoms' shortest: Pd–O 5.1 per nm² at 2.10–2.33 Å, Pd–Ga 2.6 per nm² at 2.58–2.63 Å, Pd–Ca 5.1 per nm² at 3.09–3.48 Å", "structure": {"cell_A": [[5.346, 0.0, 0.0], [0.0, 14.574, 0.0], [0.0, 0.0, 44.8]], "symbols": "O O O O O Ga Ca Ca Ga Ga Ca Ca Ga O O O O O O O O O O Ga Ca Ca Ga Ga Ca Ca Ga O O O O O O O O O O Ga Ca Ca Ga Ga Ca Ca Ga O O O O O O O O O O Ga Ca Ca Ga Ga Ca Ca Ga O O O O O O O O O O Ga Ca Ca Ga Ga Ca Ca Ga O O O O O O O O O O Ga Ca Ca Ga Ga Ca Ca Ga O O O O O O O O O O Ga Ca Ca Ga Ga Ca Ca Ga O O O O O Pd Pd S Pd Pd Pd S Pd Pd Pd S Pd Pd Pd S Pd Pd Pd S Pd Pd Pd S Pd Pd Pd S Pd Pd Pd S Pd Pd Pd S Pd Pd Pd S Pd Pd Pd S Pd Pd Pd S Pd Pd Pd S Pd Pd Pd S Pd Pd Pd S Pd Pd Pd S Pd", "substrate_atoms": 126, "positions_from_the_learned_potential_A": [[4.32, 14.5, 6.71], [0.97, 7.35, 6.77], [0.66, 10.9, 7.09], [2.6, 2.13, 7.32], [2.97, 5.31, 7.41], [2.34, 10.75, 7.59], [0.23, 1.57, 7.56], [5.22, 5.73, 7.74], [3.0, 0.34, 7.85], [2.43, 7.14, 7.85], [5.27, 12.84, 7.89], [5.25, 8.95, 7.89], [2.47, 3.73, 8.17], [3.18, 12.1, 8.34], [2.94, 9.09, 7.99], [0.59, 3.69, 8.48], [1.45, 6.93, 9.42], [1.44, 0.03, 8.83], [4.08, 0.37, 9.4], [4.08, 7.09, 9.2], [3.3, 3.6, 9.86], [0.28, 9.37, 10.17], [0.26, 12.56, 10.24], [5.17, 3.61, 10.2], [2.69, 8.8, 10.42], [2.7, 12.98, 10.36], [0.06, 7.27, 10.62], [0.08, 14.54, 10.63], [2.76, 5.68, 10.8], [2.68, 1.59, 10.81], [5.18, 10.94, 10.99], [0.13, 5.17, 11.06], [0.34, 2.03, 10.97], [3.31, 10.91, 11.31], [4.08, 14.36, 11.98], [4.08, 7.5, 11.98], [1.4, 7.5, 12.03], [1.4, 14.36, 12.03], [0.63, 10.93, 12.71], [2.92, 2.05, 13.01], [2.92, 5.24, 13.01], [2.5, 10.93, 13.01], [0.02, 1.56, 13.25], [0.02, 5.73, 13.25], [2.75, 0.0, 13.4], [2.75, 7.29, 13.4], [0.02, 13.01, 13.55], [0.02, 8.85, 13.55], [2.5, 3.64, 13.79], [2.92, 12.52, 13.79], [2.92, 9.34, 13.79], [0.63, 3.64, 14.09], [1.4, 7.07, 14.77], [1.4, 0.21, 14.77], [4.08, 0.21, 14.82], [4.08, 7.07, 14.82], [3.3, 3.64, 15.5], [0.25, 9.34, 15.79], [0.25, 12.52, 15.79], [5.18, 3.64, 15.8], [2.69, 8.85, 16.04], [2.69, 13.01, 16.04], [0.08, 7.29, 16.19], [0.08, 0.0, 16.19], [2.69, 5.73, 16.33], [2.69, 1.56, 16.33], [5.18, 10.93, 16.58], [0.25, 5.24, 16.58], [0.25, 2.05, 16.58], [3.3, 10.93, 16.87], [4.08, 14.36, 17.55], [4.08, 7.5, 17.55], [1.4, 7.5, 17.6], [1.4, 14.36, 17.6], [0.63, 10.93, 18.28], [2.92, 2.05, 18.58], [2.92, 5.24, 18.58], [2.5, 10.93, 18.58], [0.02, 1.56, 18.82], [0.02, 5.73, 18.82], [2.75, 0.0, 18.97], [2.75, 7.29, 18.97], [0.02, 13.01, 19.12], [0.02, 8.85, 19.12], [2.5, 3.64, 19.36], [2.92, 12.52, 19.36], [2.92, 9.34, 19.36], [0.63, 3.64, 19.66], [1.47, 7.11, 20.46], [1.37, 0.21, 20.29], [4.04, 0.21, 20.45], [4.15, 7.08, 20.29], [3.32, 3.62, 21.05], [0.27, 9.33, 21.41], [0.21, 12.47, 21.36], [5.18, 3.66, 21.37], [2.66, 8.92, 21.55], [2.72, 12.98, 21.55], [0.04, 7.28, 21.78], [0.07, 14.55, 21.74], [2.68, 5.65, 21.98], [2.68, 1.59, 21.93], [5.19, 10.9, 22.22], [0.26, 5.27, 22.14], [0.25, 2.07, 22.17], [3.32, 10.99, 22.53], [4.14, 14.31, 23.25], [3.87, 7.48, 22.89], [1.18, 7.47, 23.62], [1.48, 14.3, 22.96], [0.66, 10.9, 23.94], [2.97, 1.83, 24.34], [3.12, 4.79, 24.02], [2.52, 11.02, 24.25], [0.02, 1.66, 24.41], [5.27, 5.53, 24.45], [2.6, 14.5, 24.42], [2.84, 7.62, 24.43], [5.25, 12.92, 24.69], [0.01, 8.93, 25.19], [2.65, 3.49, 25.17], [2.95, 12.62, 25.11], [3.04, 9.44, 24.94], [0.8, 3.59, 25.31], [1.12, 0.02, 25.58], [4.07, 7.05, 25.69], [2.91, 1.91, 37.85], [2.91, 4.72, 37.86], [1.09, 3.32, 38.09], [2.16, 14.25, 36.41], [1.37, 4.73, 34.81], [1.37, 1.91, 34.81], [3.21, 3.31, 34.79], [2.19, 14.25, 33.21], [2.99, 1.94, 31.71], [3.01, 4.74, 31.57], [1.16, 3.34, 31.61], [2.17, 14.35, 30.09], [1.41, 4.65, 28.53], [1.3, 1.89, 28.31], [3.19, 3.23, 28.41], [1.87, 13.33, 27.08], [0.23, 5.55, 37.85], [0.24, 8.37, 37.86], [3.76, 6.96, 38.09], [4.84, 3.32, 36.41], [4.05, 8.37, 34.81], [4.04, 5.55, 34.81], [0.53, 6.96, 34.79], [4.86, 3.32, 33.21], [0.32, 5.55, 31.56], [0.33, 8.37, 31.65], [3.84, 6.97, 31.62], [4.85, 3.19, 30.03], [4.18, 8.31, 28.38], [4.12, 5.5, 28.66], [0.64, 6.86, 28.34], [4.68, 3.43, 26.8], [2.91, 9.19, 37.85], [2.91, 12.01, 37.86], [1.09, 10.6, 38.09], [2.16, 6.96, 36.41], [1.37, 12.01, 34.81], [1.37, 9.19, 34.81], [3.21, 10.6, 34.79], [2.19, 6.96, 33.21], [2.98, 9.21, 31.67], [3.01, 12.02, 31.75], [1.15, 10.61, 31.55], [2.2, 7.02, 30.01], [1.85, 11.68, 29.24], [1.46, 9.12, 28.2], [3.38, 10.46, 28.07], [2.37, 6.8, 26.92], [0.23, 12.84, 37.85], [0.24, 1.08, 37.86], [3.76, 14.25, 38.09], [4.84, 10.6, 36.41], [4.05, 1.08, 34.81], [4.04, 12.84, 34.81], [0.53, 14.24, 34.79], [4.86, 10.61, 33.21], [0.31, 12.82, 31.57], [0.33, 1.09, 31.72], [3.85, 14.27, 31.65], [4.77, 10.47, 29.98], [3.94, 1.01, 28.22], [4.2, 12.94, 28.87], [0.54, 14.34, 28.52], [0.04, 11.21, 27.26]], "relaxed_positions_A": [[4.32, 14.5, 6.71], [0.97, 7.35, 6.77], [0.66, 10.9, 7.09], [2.6, 2.13, 7.32], [2.97, 5.31, 7.41], [2.34, 10.75, 7.59], [0.23, 1.57, 7.56], [5.22, 5.73, 7.74], [3.0, 0.34, 7.85], [2.43, 7.14, 7.85], [5.27, 12.84, 7.89], [5.25, 8.95, 7.89], [2.47, 3.73, 8.17], [3.18, 12.1, 8.34], [2.94, 9.09, 7.99], [0.59, 3.69, 8.48], [1.45, 6.93, 9.42], [1.44, 0.03, 8.83], [4.08, 0.37, 9.4], [4.08, 7.09, 9.2], [3.3, 3.6, 9.86], [0.28, 9.37, 10.17], [0.26, 12.56, 10.24], [5.17, 3.61, 10.2], [2.69, 8.8, 10.42], [2.7, 12.98, 10.36], [0.06, 7.27, 10.62], [0.08, 14.54, 10.63], [2.76, 5.68, 10.8], [2.68, 1.59, 10.81], [5.18, 10.94, 10.99], [0.13, 5.17, 11.06], [0.34, 2.03, 10.97], [3.31, 10.91, 11.31], [4.08, 14.36, 11.98], [4.08, 7.5, 11.98], [1.4, 7.5, 12.03], [1.4, 14.36, 12.03], [0.63, 10.93, 12.71], [2.92, 2.05, 13.01], [2.92, 5.24, 13.01], [2.5, 10.93, 13.01], [0.02, 1.56, 13.25], [0.02, 5.73, 13.25], [2.75, 0.0, 13.4], [2.75, 7.29, 13.4], [0.02, 13.01, 13.55], [0.02, 8.85, 13.55], [2.5, 3.64, 13.79], [2.92, 12.52, 13.79], [2.92, 9.34, 13.79], [0.63, 3.64, 14.09], [1.4, 7.07, 14.77], [1.4, 0.21, 14.77], [4.08, 0.21, 14.82], [4.08, 7.07, 14.82], [3.3, 3.64, 15.5], [0.25, 9.34, 15.79], [0.25, 12.52, 15.79], [5.18, 3.64, 15.8], [2.69, 8.85, 16.04], [2.69, 13.01, 16.04], [0.08, 7.29, 16.19], [0.08, 0.0, 16.19], [2.69, 5.73, 16.33], [2.69, 1.56, 16.33], [5.18, 10.93, 16.58], [0.25, 5.24, 16.58], [0.25, 2.05, 16.58], [3.3, 10.93, 16.87], [4.08, 14.36, 17.55], [4.08, 7.5, 17.55], [1.4, 7.5, 17.6], [1.4, 14.36, 17.6], [0.63, 10.93, 18.28], [2.92, 2.05, 18.58], [2.92, 5.24, 18.58], [2.5, 10.93, 18.58], [0.02, 1.56, 18.82], [0.02, 5.73, 18.82], [2.75, 0.0, 18.97], [2.75, 7.29, 18.97], [0.02, 13.01, 19.12], [0.02, 8.85, 19.12], [2.5, 3.64, 19.36], [2.92, 12.52, 19.36], [2.92, 9.34, 19.36], [0.63, 3.64, 19.66], [1.47, 7.12, 20.45], [1.36, 0.21, 20.27], [4.04, 0.21, 20.44], [4.16, 7.09, 20.28], [3.32, 3.63, 21.04], [0.26, 9.33, 21.4], [0.2, 12.47, 21.35], [5.18, 3.67, 21.37], [2.65, 8.92, 21.56], [2.73, 12.98, 21.55], [0.04, 7.29, 21.78], [0.07, 14.55, 21.74], [2.68, 5.65, 21.99], [2.68, 1.59, 21.92], [5.19, 10.9, 22.23], [0.26, 5.27, 22.14], [0.26, 2.07, 22.15], [3.32, 10.99, 22.53], [4.15, 14.32, 23.23], [3.87, 7.48, 22.87], [1.19, 7.49, 23.58], [1.48, 14.29, 22.94], [0.66, 10.91, 23.94], [2.97, 1.85, 24.29], [3.12, 4.82, 24.02], [2.53, 11.02, 24.25], [0.01, 1.69, 24.4], [5.27, 5.54, 24.45], [2.6, 14.53, 24.4], [2.84, 7.61, 24.43], [5.27, 12.95, 24.68], [0.03, 8.92, 25.21], [2.65, 3.5, 25.18], [2.95, 12.64, 25.08], [3.05, 9.44, 24.94], [0.8, 3.6, 25.3], [1.13, 0.06, 25.56], [4.11, 7.07, 25.67], [2.82, 1.88, 37.88], [2.83, 4.7, 37.89], [1.0, 3.29, 38.12], [2.08, 14.22, 36.44], [1.29, 4.7, 34.84], [1.29, 1.88, 34.84], [3.12, 3.29, 34.83], [2.11, 14.22, 33.25], [2.95, 1.9, 31.7], [2.99, 4.72, 31.58], [1.11, 3.31, 31.66], [2.15, 14.34, 30.08], [1.39, 4.65, 28.54], [1.27, 1.9, 28.35], [3.18, 3.22, 28.41], [1.87, 13.31, 27.02], [0.15, 5.53, 37.88], [0.15, 8.34, 37.89], [3.68, 6.93, 38.12], [4.75, 3.29, 36.44], [3.96, 8.34, 34.84], [3.96, 5.53, 34.84], [0.45, 6.93, 34.83], [4.78, 3.29, 33.25], [0.32, 5.53, 31.54], [0.3, 8.33, 31.64], [3.79, 6.94, 31.68], [4.82, 3.19, 30.04], [4.15, 8.27, 28.4], [4.1, 5.49, 28.68], [0.66, 6.85, 28.32], [4.67, 3.43, 26.8], [2.82, 9.17, 37.88], [2.83, 11.99, 37.89], [1.0, 10.58, 38.12], [2.08, 6.94, 36.44], [1.29, 11.99, 34.84], [1.29, 9.17, 34.84], [3.12, 10.58, 34.83], [2.11, 6.94, 33.25], [2.97, 9.18, 31.65], [3.01, 11.99, 31.68], [1.1, 10.56, 31.65], [2.2, 7.0, 30.02], [1.88, 11.72, 29.17], [1.42, 9.13, 28.22], [3.38, 10.4, 28.1], [2.39, 6.81, 26.9], [0.15, 12.81, 37.88], [0.15, 1.06, 37.89], [3.68, 14.22, 38.12], [4.75, 10.58, 36.44], [3.96, 1.06, 34.84], [3.96, 12.81, 34.84], [0.45, 14.22, 34.83], [4.78, 10.58, 33.25], [0.33, 12.79, 31.6], [0.29, 1.07, 31.71], [3.81, 14.24, 31.69], [4.82, 10.44, 29.98], [3.92, 0.99, 28.23], [4.28, 12.95, 29.03], [0.57, 14.34, 28.46], [-0.02, 11.25, 27.25]], "largest_force_eV_per_A": 0.074}, "notes_on_the_results": {"warnings": ["Ca₂Ga₂O₅'s bare levels, and so the dipole, are those of its partly filled plane, and may be far from a real surface's. So may the line-up, where the crystals hardly bond.", "Alone, the slab of Pd₃S has rearranged, moving an atom of Pd by 1.9 Å. Its bare levels are that slab's, and the work is measured against it.", "The joined cell is the search's own, and wasn't started again from the lower bare film, so it may not be the lowest. A lower one would have a higher work, and could have another line-up and dipole.", "The comparison with measurements had each search's own bare slabs and joined cell, so it doesn't test a work that is found this way."]}, "run_times": ["structure search with the learned potential PET-MAD and D3 (190 atoms): 981 s on 16 vCPUs (AMD EPYC).", "r²SCAN+rVV10 potentials and edges of a bulk crystal in our DFT code (18 atoms): 12 s on 16 vCPUs (AMD EPYC).", "HSE06 band edges of a bulk crystal in our DFT code (18 atoms): 12 s on 60 vCPUs (AMD EPYC).", "r²SCAN+rVV10 relaxation of a slab in our DFT code, 7 runs (64 to 190 atoms): 206 to 2,596 s each on 16 vCPUs (AMD EPYC, Intel Xeon).", "r²SCAN+rVV10 single point of a slab in our DFT code, 7 runs (64 to 190 atoms): 68 to 965 s each on 16 vCPUs (Intel Xeon).", "r²SCAN+rVV10 relaxation of the film that starts from the table's slab in our DFT code (64 atoms): 182 s on 16 vCPUs (Intel Xeon).", "r²SCAN+rVV10 single point of the film that starts from the table's slab in our DFT code (64 atoms): 44 s on 16 vCPUs (Intel Xeon).", "HSE06 band edges of Ca₂Ga₂O₅, at listed points and over the zone, in our DFT code (18 atoms): 18 s on 16 vCPUs (Intel Xeon)."]}